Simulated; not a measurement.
{"formula": "CsRbNaP", "space_group": "P-3m1", "property": "Bader charges", "method": {"name": "r²SCAN+rVV10, with Bader's analysis of the density", "program": "our DFT code", "known_error": "In our tests on over 100 crystals, our DFT code's and VASP's mean charges of an element differed by 0.01 e in the median, and by about 0.3 e at most, in perchlorates, where our DFT code's match a calculation with all the electrons."}, "notes": ["A Bader charge is not an oxidation state: in a salt it's usually smaller, and in an alloy it also counts how the atoms share the space.", "Our own script averages the atoms' charges, and gives any maximum of the density on a bond between two like atoms of a non-metal or metalloid to those atoms."], "caution": "The crystal's structure or ground state is in some doubt; see the notes after the results.", "structure": {"cell": {"a": 5.276, "c": 11.685}, "sites": [["Cs", "2d", "1/3", "2/3", 0.0987], ["Rb", "2d", "1/3", "2/3", 0.4179], ["Na", "2c", 0, 0, 0.268], ["P", "2d", "1/3", "2/3", 0.734]], "relaxed_in": "r²SCAN+rVV10", "starting_structure": "a guess, made by putting other elements into another crystal's structure, and relaxing or resizing it with learned potentials"}, "values": {"mean_charges_e": {"Cs": 0.6, "Rb": 0.66, "Na": 0.76, "P": -2.02}, "mean_basin_volumes_Å3": {"Cs": 42.0, "Rb": 31.1, "Na": 13.0, "P": 54.2}}, "ground_state": {"method": "r²SCAN+rVV10", "program": "our DFT code", "energy_above_hull_meV_per_atom": 1, "magnetic_order": "none"}, "notes_on_the_results": {"notes": ["The remaining notes are on the crystal's structure and ground state.", "At its size, the gap in r²SCAN+rVV10 is typically 20 to 40% too narrow, by our tests, and can be under half the real one."]}, "run_times": {"this_property": ["Our DFT code, r²SCAN+rVV10 single point with Bader charges (8 atoms, 196 k-points): 22 s on 4 vCPUs (Intel Xeon)."]}}